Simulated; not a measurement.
{"formula": "Cr3PdPt12", "space_group": "P4/mmm", "property": "altermagnetism and spin splitting", "method": {"name": "r²SCAN", "program": "dft", "known_error": "Its classing of a given order agreed with a second analysis for all 137 antiferromagnets in our tests, so it is as sure as the calculated order and structure."}, "notes": ["The values leave out spin–orbit coupling.", "The remaining notes are on the crystal's structure and ground state.", "r²SCAN can give a metal moments that are too large, or that the real one lacks, and can choose the wrong order."], "structure": {"cell": {"a": 3.907, "c": 15.654}, "sites": [["Cr", "1a", 0, 0, 0], ["Cr", "2g", 0, 0, 0.2503], ["Pd", "1b", 0, 0, 0.5], ["Pt", "1c", 0.5, 0.5, 0], ["Pt", "1d", 0.5, 0.5, 0.5], ["Pt", "2h", 0.5, 0.5, 0.2485], ["Pt", "4i", 0, 0.5, 0.1249], ["Pt", "4i", 0, 0.5, 0.3715]], "relaxed_in": "r²SCAN", "starting_structure": "a guess, made by putting other elements into another crystal's structure, and relaxing or resizing it with learned potentials"}, "values": {"is_altermagnet": false, "largest_spin_moment_within_a_sphere_μB": 3.27}, "ground_state": {"method": "r²SCAN", "program": "dft", "energy_above_hull_meV_per_atom": 0, "magnetic_order": "antiferromagnetic"}, "notes_on_the_results": {"notes": ["In the calculated order, spins are opposed in all of the Cr1–Cr1 pairs at 3.91 Å and in all of the Cr2–Cr2 pairs at 3.91 Å. An element's sites are numbered as they come in the structure. The real crystal's pattern can be another.", "It isn't an altermagnet, since a translation takes one spin's atoms to the other's, which makes the two spins' bands the same at every k-point. None of the orders that were searched is one."]}}